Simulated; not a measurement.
{"subject": "The ideal tensile strength of the Σ13 (320)[001] symmetric tilt boundary of Cu (fcc)", "series": ["Tensile strength of grain boundaries in Cu (fcc): symmetric tilt about [001]", "Tensile strength of the Σ13 (320)[001] symmetric tilt boundary in fcc crystals"], "method": "Plane-wave PAW DFT in VASP 6.6.1 (our patched build, which its runs name), at 0 K, without vibrations or spin–orbit coupling. A periodic bicrystal is stretched along its boundaries' normal, with its width held at the bulk's and no shear strain, and its atoms are relaxed at each step. The strength is the highest normal stress on that path. r²SCAN, PBEsol and RPBE each have a path of their own, on their own lattice and with their own random shaking. The cell is too small for a crack or a dislocation to start locally, so this is an ideal strength, far above a real one. The cell has 50 sites, is 3.6 Å across at its narrowest, and has two equivalent boundaries about 13 Å apart. Their starting form was proposed by a search on potentials, relaxed by DFT in our DFT code, and scaled to VASP's lattice. Strains count from that clean cell's height. The steps are of 3% strain, until the stress has fallen by a fifth, or for three steps after its highest. A bicrystal goes on past such a fall while it has slid more than it has opened, and for up to six steps after its highest while its stress is rising again. Two more, of 1.5% and 0.75%, then start from the highest point so far, and from any earlier peak that it fell a fifth from. Each step's start is shaken by 0.02 Å, and relaxed without symmetry, by an optimiser of ours, to 0.008 eV/Å, or until its stress is 30% under the highest. So a stress that is marked as not fully relaxed shows only where we stopped, and might have fallen to nothing. No test for saddles follows, and the highest point usually lies slightly past an instability. The perfect crystal is stretched along the same direction, but unshaken and in its smallest cell, so no slip or longer wave can lower its strength. The datasets are Cu, the cutoff is 450 eV, and the Gaussian smearing is 0.15 eV. The bicrystal's mesh is 8×5×1. Stresses are corrected for the basis's own (Pulay) stress, which was found from the bulk's energies, and is +0.9 GPa in r²SCAN. The k-points that are listed for the lattice's runs are counted before the crystal's symmetry reduced them. The paths have no spin.", "known_errors": "In our tests, other shaking and a finer k-mesh changed 15 strengths of six boundaries by a median 2%, but one by over 10% (Cu with Bi), and moved Cu's stresses before the peak by up to 9% of its strength, and Al's by about 5%. Merely rerunning an Ir boundary that rearranges changed its strength by up to 12%. Doubling the cell's narrow side lowered the strength of Mo's Σ5 (310) by 11%, and made the Σ3 (111) of Mo and W give way sooner too, but didn't change that of NiAl's Σ5 (310). A second code, our DFT code, with the unstretched cell's height and shear relaxed, gave seven r²SCAN strengths from 5% lower to 0.5% higher. ", "lab_check": "Ideal strengths of grain boundaries have no lab check, as real ones fail from flaws at far lower stresses.", "the_perfect_crystal": {"strain_percent_and_stress_GPa": {"r²SCAN": [[0.0, 0.0], [3.0, 6.2], [6.0, 11.0], [9.0, 14.7], [12.0, 17.1], [15.0, 18.7], [18.0, 20.0], [21.0, 21.0], [24.0, 21.6], [27.0, 21.8], [30.0, 22.0], [33.0, 22.1], [36.0, 22.1], [36.75, 22.1], [37.5, 22.1], [39.0, 22.0], [42.0, 21.9], [45.0, 21.8]], "PBEsol": [[0.0, 0.0], [3.0, 6.4], [6.0, 11.3], [9.0, 15.1], [12.0, 17.6], [15.0, 19.3], [18.0, 20.6], [21.0, 21.7], [24.0, 22.3], [27.0, 22.7], [30.0, 22.9], [33.0, 23.1], [36.0, 23.1], [36.75, 23.1], [37.5, 23.1], [39.0, 23.1], [42.0, 23.0], [45.0, 22.9]], "RPBE": [[0.0, 0.0], [3.0, 4.7], [6.0, 8.3], [9.0, 11.1], [12.0, 12.9], [15.0, 14.1], [18.0, 15.1], [21.0, 15.8], [24.0, 16.3], [27.0, 16.5], [30.0, 16.7], [33.0, 16.7], [36.0, 16.7], [36.75, 16.7], [37.5, 16.7], [39.0, 16.7], [42.0, 16.6], [45.0, 16.5]]}, "strength_GPa": {"r²SCAN": 22.1, "PBEsol": 23.1, "RPBE": 16.7}, "r²SCAN_at_the_highest_stress": {"mean_sideways_stress_GPa": 18.2, "shear_stress_on_the_plane_GPa": 0.2}}, "the_boundary": {"strain_percent_and_stress_GPa": {"r²SCAN": [[0.0, -1.1], [3.0, 4.6], [6.0, 9.1], [9.0, 12.8], [12.0, 15.6], [12.75, 15.4], [13.5, 15.3], [15.0, 15.2], [18.0, 10.7, "not fully relaxed"]], "PBEsol": [[0.0, -1.0], [3.0, 4.8], [6.0, 9.5], [9.0, 13.2], [12.0, 16.2], [15.0, 18.5], [18.0, 20.0], [18.75, 13.6, "not fully relaxed"], [19.5, 14.1, "not fully relaxed"], [21.0, 14.0, "not fully relaxed"]], "RPBE": [[0.0, -1.0], [3.0, 3.3], [6.0, 6.8], [9.0, 9.6], [12.0, 11.8], [13.5, 12.7], [14.25, 13.2], [15.0, 7.6, "not fully relaxed"]]}, "strength_GPa": {"r²SCAN": 15.6, "PBEsol": 20.0, "RPBE": 13.2}, "r²SCAN_at_the_highest_stress": {"mean_sideways_stress_GPa": 10.5, "shear_stress_on_the_plane_GPa": 0.0}, "r²SCAN_structures": {"most_stretched_bond": {"atoms": "Cu–Cu", "length_A": {"at_0_percent": 2.76, "at_the_highest_stress": 3.29}, "its_nearer_atom_from_a_boundary_A": 0.0}, "roomiest_hole": {"at_0_percent": {"radius_to_the_nearest_nucleus_A": 1.9, "that_atom's_first_distance_from_a_boundary_A": 1}, "at_the_highest_stress": {"radius_to_the_nearest_nucleus_A": 2.2, "that_atom's_first_distance_from_a_boundary_A": 1}, "at_18_percent_not_fully_relaxed": {"radius_to_the_nearest_nucleus_A": 2.8, "that_atom's_first_distance_from_a_boundary_A": 0}}, "largest_sideways_slip_between_neighbours_A": {"at_the_highest_stress": 0.1, "at_18_percent_not_fully_relaxed": 1.7}}}, "result": {"strength_GPa": {"r²SCAN": 15.6, "PBEsol": 20.0, "RPBE": 13.2}, "change_from_the_perfect_crystal_percent": {"r²SCAN": -29.4, "PBEsol": -13.7, "RPBE": -21.4}, "agreement": "The methods span 34% of the highest strength. In r²SCAN, PBEsol and RPBE it's weaker than the perfect crystal."}, "structure": {"about": "The bicrystal at its highest stress, relaxed in r²SCAN, in Cartesian Å. Its boundaries began near 0.5 and 0.0 of its height.", "cell": [[3.583, 0.0, 0.0], [1.791, 6.459, 0.0], [0.0, 0.0, 28.328]], "atoms": ["Cu 1.80 2.41 -0.02", "Cu 3.59 6.21 0.00", "Cu 1.80 4.81 1.24", "Cu 3.59 0.93 1.46", "Cu 3.59 3.34 2.19", "Cu 3.59 5.89 2.72", "Cu 1.80 1.90 3.22", "Cu 1.80 4.40 3.82", "Cu 3.59 0.45 4.34", "Cu 3.59 2.93 4.90", "Cu 3.59 5.44 5.45", "Cu 1.80 1.47 5.99", "Cu 1.80 3.97 6.53", "Cu 0.00 0.01 7.08", "Cu 3.59 2.51 7.63", "Cu 3.59 5.00 8.18", "Cu 1.79 1.03 8.72", "Cu 1.79 3.54 9.27", "Cu 1.80 6.02 9.83", "Cu 3.59 2.07 10.34", "Cu 3.59 4.57 10.95", "Cu 1.80 0.58 11.44", "Cu 1.80 3.13 11.98", "Cu 1.79 5.54 12.70", "Cu 3.59 1.66 12.93", "Cu 1.79 0.26 14.17", "Cu 3.58 4.06 14.14", "Cu 3.59 1.66 15.40", "Cu 1.79 5.54 15.62", "Cu 1.80 3.13 16.36", "Cu 1.80 0.58 16.88", "Cu 3.59 4.57 17.38", "Cu 3.59 2.07 17.99", "Cu 1.80 6.02 18.51", "Cu 1.80 3.54 19.06", "Cu 1.80 1.03 19.61", "Cu 3.59 5.00 20.16", "Cu 3.59 2.50 20.70", "Cu 0.00 0.01 21.25", "Cu 1.80 3.97 21.80", "Cu 1.80 1.47 22.34", "Cu 3.59 5.44 22.89", "Cu 3.59 2.93 23.44", "Cu 3.59 0.45 23.99", "Cu 1.80 4.40 24.51", "Cu 1.80 1.90 25.12", "Cu 3.59 5.89 25.61", "Cu 3.59 3.34 26.15", "Cu 3.59 0.93 26.87", "Cu 1.80 4.81 27.09"]}, "run_times": ["r²SCAN stresses of the perfect crystal, for its lattice, in VASP (1 atoms): 138 s on 16 vCPUs (AMD EPYC).", "PBEsol stresses of the perfect crystal, for its lattice, in VASP (1 atoms): 50 s on 16 vCPUs (AMD EPYC).", "RPBE stresses of the perfect crystal, for its lattice, in VASP (1 atoms): 86 s on 16 vCPUs (AMD EPYC).", "r²SCAN relaxation in VASP, 9 runs (50 atoms): 1,943 to 13,647 s each on 32 vCPUs (AMD EPYC).", "PBEsol relaxation in VASP, 10 runs (50 atoms): 666 to 2,983 s each on 32 vCPUs (AMD EPYC).", "RPBE relaxation in VASP, 8 runs (50 atoms): 723 to 4,443 s each on 32 vCPUs (AMD EPYC, Intel Xeon).", "r²SCAN relaxation in VASP, 18 runs (1 atoms): 110 to 257 s each on 16 vCPUs (AMD EPYC, Intel Xeon).", "PBEsol relaxation in VASP, 18 runs (1 atoms): 35 to 59 s each on 16 vCPUs (AMD EPYC, Intel Xeon).", "RPBE relaxation in VASP, 18 runs (1 atoms): 50 to 79 s each on 16 vCPUs (AMD EPYC, Intel Xeon)."]}